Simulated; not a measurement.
{"series": "Mn in place of Fe at the dislocations of Fe", "what_changes": "the dislocation", "about": "These values are gathered from the members' own records, and the series may have further members that aren't given here. A pair of members is compared in the methods that have both. The methods disagree on it if two put it in opposite orders, each by more than any stated margin, and it's otherwise too close to tell if one is within that margin. Signs are counted likewise. A percentage is null where the mean size is within the margin. Agreement between methods doesn't show that they're right.", "quantities": [{"quantity": "the binding energy at the best place found, in eV (positive for attraction)", "methods_and_checks": ["Plane-wave PAW DFT, on periodic arrays of dislocations 1 to 4 nm apart. PBEsol relaxed the structures, or RPBE those of Fe, Co and Ni, and the other methods are single points. This kind of calculation narrowly missed its check against measurements. r²SCAN gave 9 of 13 bindings within a factor of 1.5 (median error 18%), while H in Al, N in Fe, O in Ta and Ag in Al were 36 to 70% too weak. Differences between like cases had 13 of 16 signs right, but a median error of 53%, where 50% was allowed. That covers only the hosts Al, Fe, Ni, Cu, Ag, Ta and W."], "members": [{"member": "1/2⟨111⟩ edge dislocation", "note": "Its record lists doubts.", "RPBE": 0.18, "r²SCAN": 0.25}, {"member": "1/2⟨111⟩ screw dislocation", "note": "Its record lists doubts.", "RPBE": 0.15, "r²SCAN": 0.02}], "agreement": {"margin": 0.03, "r²SCAN against RPBE": {"on_each_member's_sign": {"agree": 1, "disagree": 0, "too_close_to_tell": 1}, "on_each_pair's_order": {"agree": 0, "disagree": 0, "too_close_to_tell": 1}, "mean_difference": -0.03, "mean_absolute_difference_as_percent_of_the_mean_size": 60.6, "mean_absolute_difference_in_changes_between_members_as_percent_of_their_mean_size": null}}}]}